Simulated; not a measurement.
{"property": "segregation of a dopant, solute or vacancy to a planar fault", "host": "NiAl", "host_structure": "B2", "fault": "antiphase boundary on (1 1 2), with a shift of 1/2[1 1 -1]", "guest": "Sc on a site of Al", "series": ["Guests on sites of Al at the antiphase boundary on (1 1 2), with a shift of 1/2[1 1 -1] in B2 NiAl"], "definition": "A segregation energy is that of the cell with the guest at a site, less that with it at the reference, 12.3 Å from the fault's middle. A negative one means that the fault binds the guest.", "method": "r²SCAN, with plane waves and PAW, in a fixed periodic cell of 168 sites, in which the faults lie 25 Å apart and the guest 8.1 Å from its images. The learned potential PET-MAD, which knows no charge, relaxed 15 starts, with the guest or its neighbours pushed off each site. r²SCAN relaxed every atom, from each ideal site, keeping each start's symmetry. The plane waves faded out smoothly about a cutoff of 480 eV, with Gaussian smearing of 0.2 eV, and energies are taken to zero width. It was relaxed on 3×3×1 k-points, and its energy is on 9×7×2. The DFT code's search for lower electronic states ran on each final structure, on the coarser mesh, and included magnetic ones. PBEsol and RPBE repeated the main sites as single points on r²SCAN's structures, at 360 and 360 eV. The structures were scaled by 0.999 for PBEsol and 1.018 for RPBE, which brings the pure host to that functional's own volume. There is no spin–orbit coupling, and no vibration or temperature. Neighbours are listed out to 3.03 Å, or to 1.22 times the nearest one's distance if that is more.", "known_errors": "These segregation energies haven't been checked against measurements. Wider or longer cells, or denser k-meshes, moved the energies of ten substitutional solutes in nonmagnetic elemental metals by 0.005 eV (5%) on average, and at most by 0.02. Larger cells weren't tried in compounds. A search with three times the starts and no symmetry changed one of 13 cases drawn at random, none of them an interstitial, by over 0.01 eV. That was Ni in TiN, by 0.06, which can leave its site in several directions. A metal's expansion is an estimate, corrected by the finer mesh's stress and a guessed stiffness, and can differ by 0.05 Å from its relaxed structure's.", "segregation_energy_on_the_site_nearest_the_fault's_middle_eV": {"r2SCAN": -0.276, "PBEsol": -0.264, "RPBE": -0.26}, "agreement": "The methods agree on the sign. They span 0.016, or 6% of their mean size.", "sites": [{"height_ang": -0.64, "segregation_energy_eV": {"r2SCAN": -0.276, "PBEsol": -0.264, "RPBE": -0.26}, "r2SCAN": {"without_the_guest": {"neighbours_ang": "2 Ni at 2.422, 1 Ni at 2.462, 1 Ni at 2.471, 1 Ni at 2.496, 1 Al at 2.655, 2 Al at 2.712, 2 Ni at 2.738, 1 Al at 2.740, 2 Al at 3.000", "bader_charge_e": 1.58}, "neighbours_ang": "2 Ni at 2.524, 1 Ni at 2.542, 1 Ni at 2.562, 1 Ni at 2.571, 1 Al at 2.698, 2 Ni at 2.747, 2 Al at 2.788, 1 Al at 2.847, 2 Al at 3.014", "move_off_the_site_ang": 0.06, "bader_charge_e": 1.44, "segregation_on_the_coarser_mesh_eV": -0.299}}, {"height_ang": -1.78, "segregation_energy_eV": {"r2SCAN": -0.242, "PBEsol": -0.233, "RPBE": -0.225}, "r2SCAN": {"without_the_guest": {"neighbours_ang": "1 Ni at 2.448, 3 Ni at 2.457, 2 Ni at 2.483, 1 Ni at 2.513, 1 Al at 2.655, 2 Al at 2.797, 1 Al at 2.883, 1 Ni at 2.982, 2 Al at 3.000", "bader_charge_e": 1.8}, "neighbours_ang": "1 Ni at 2.536, 2 Ni at 2.553, 2 Ni at 2.579, 2 Ni at 2.596, 1 Al at 2.699, 2 Al at 2.864, 1 Ni at 2.876, 2 Al at 2.994, 1 Al at 2.999", "move_off_the_site_ang": 0.1, "bader_charge_e": 1.47, "segregation_on_the_coarser_mesh_eV": -0.26}}, {"height_ang": -2.92, "segregation_energy_eV": {"r2SCAN": 0.009}, "r2SCAN": {"without_the_guest": {"neighbours_ang": "1 Ni at 2.468, 4 Ni at 2.478, 2 Ni at 2.495, 1 Ni at 2.602, 1 Al at 2.740, 2 Al at 2.797, 1 Al at 2.849, 2 Al at 2.888", "bader_charge_e": 1.93}, "neighbours_ang": "3 Ni at 2.533, 1 Ni at 2.544, 2 Ni at 2.554, 1 Ni at 2.566, 1 Ni at 2.643, 1 Al at 2.817, 2 Al at 2.846, 1 Al at 2.898, 2 Al at 2.909", "move_off_the_site_ang": 0.0, "bader_charge_e": 1.47, "segregation_on_the_coarser_mesh_eV": 0.0}}, {"height_ang": -11.12, "segregation_energy_eV": {"r2SCAN": 0.006}, "r2SCAN": {"without_the_guest": {"neighbours_ang": "8 Ni at 2.481, 6 Al at 2.863", "bader_charge_e": 1.94}, "neighbours_ang": "2 Ni at 2.542, 4 Ni at 2.553, 2 Ni at 2.558, 4 Al at 2.896, 2 Al at 2.907", "move_off_the_site_ang": 0.0, "bader_charge_e": 1.48, "segregation_on_the_coarser_mesh_eV": -0.004}}, {"height_ang": -12.29, "role": "the reference", "stands_at_eV": 0.0, "r2SCAN": {"without_the_guest": {"neighbours_ang": "8 Ni at 2.481, 6 Al at 2.863", "bader_charge_e": 1.94}, "neighbours_ang": "2 Ni at 2.542, 6 Ni at 2.555, 4 Al at 2.895, 2 Al at 2.907", "move_off_the_site_ang": 0.0, "bader_charge_e": 1.48}}], "relaxation_volume_at_the_reference_from_the_cell's_pressure_r2SCAN_ang3": 7.4, "clean_fault_r2SCAN": {"energy_mJ_per_m2": 826, "expansion_along_the_normal_ang": 0.14, "volume_for_each_site_ang3": 11.81}, "perfect_crystal_r2SCAN": {"space_group": "Pm-3m (221)", "unstrained_cell_to_which_the_indices_refer": {"a_ang": 2.864, "b_ang": 2.864, "c_ang": 2.864, "alpha": 90.0, "beta": 90.0, "gamma": 90.0}, "bulk_modulus_at_fixed_shape_and_sites_GPa": 176}, "structures_r2SCAN": {"about": "The atoms are those nearest the guest, in Å from it, with z along the fault's normal.", "cell_ang": [[8.1, 0.0, 0.0], [0.0, 9.921, 0.0], [-2.025, -2.5, 24.695]], "at_a_height_of_-0.64_ang": ["Sc 0.000 0.000 0.000", "Ni 2.066 -0.669 -1.285", "Ni -2.067 -0.668 -1.284", "Ni 0.002 2.541 0.058", "Ni 0.001 -2.561 0.051", "Ni 0.000 0.973 -2.380", "Al -0.001 -0.692 2.608", "Ni 2.060 -1.302 1.265", "Ni -2.061 -1.304 1.265", "Al 2.092 1.218 1.384", "Al -2.093 1.215 1.384", "Al 0.000 -1.538 -2.396", "Al 2.031 1.872 -1.208", "Al -2.030 1.873 -1.207", "Ni -0.001 1.807 2.516", "Al -2.021 -3.089 -1.229", "Al 2.021 -3.090 -1.230", "Ni 0.000 -3.109 2.518", "Al 4.049 0.010 -0.071", "Al 2.025 0.167 -3.548", "Al -2.025 0.167 -3.547", "Al 0.000 3.431 -2.355", "Ni 2.033 0.231 3.635", "Ni -2.035 0.230 3.635", "Ni -2.021 3.686 1.233", "Ni 2.022 3.688 1.234", "Al 2.024 -3.776 1.345", "Al -2.024 -3.778 1.345"], "at_the_reference": ["Sc 0.000 0.000 0.000", "Ni 0.000 2.542 0.001", "Ni 0.000 -2.542 -0.001", "Ni -2.080 0.855 1.213", "Ni 0.000 0.842 -2.413", "Ni -2.080 -0.856 -1.213", "Ni 2.080 0.856 1.213", "Ni 0.000 -0.842 2.413", "Ni 2.080 -0.855 -1.213", "Al -2.049 -1.666 1.186", "Al -2.049 1.666 -1.186", "Al 2.049 -1.666 1.186", "Al 2.049 1.666 -1.186", "Al 0.000 -1.678 -2.374", "Al 0.000 1.678 2.374", "Al -0.001 3.297 -2.347", "Al 0.001 -3.297 2.347", "Al 4.050 0.000 0.000", "Al -2.022 3.312 1.177", "Al 2.022 -3.312 -1.177", "Al -2.023 -3.313 -1.177", "Al 2.023 3.313 1.177", "Al -2.022 0.011 3.526", "Al -2.023 -0.011 -3.526", "Al 2.023 0.011 3.526", "Al 2.022 -0.011 -3.526"]}, "run_times": ["r²SCAN relaxation of the perfect crystal, in the DFT code (2 atoms): 16 s on 8 vCPUs (AMD EPYC).", "a search of a boundary's structures on the learned potential PET-MAD (42 atoms): 54 s on 16 vCPUs (AMD EPYC).", "r²SCAN relaxation of a fault, with single points of it and of the perfect crystal, in the DFT code (42 atoms): 952 s on 16 vCPUs (AMD EPYC).", "a search of a guest's sites and forms on the learned potential PET-MAD (168 atoms): 71 s on 16 vCPUs (AMD EPYC).", "r²SCAN runs of the wide cell without a guest, in the DFT code, 2 runs (168 atoms): 793 to 805 s each on 16 vCPUs (AMD EPYC 9755, Intel Xeon 6975P-C).", "r²SCAN relaxation and single point of a guest at one site, in the DFT code, 5 runs (168 atoms): 925 to 2,047 s each on 32 vCPUs (Intel Xeon).", "PBEsol search for the perfect crystal's volume, in the DFT code (2 atoms): 5 s on 8 vCPUs (AMD EPYC).", "PBEsol single points on r²SCAN's structures, in the DFT code, 3 runs (168 atoms): 529 to 1,467 s each on 16 vCPUs (AMD EPYC 9755, Intel Xeon).", "RPBE search for the perfect crystal's volume, in the DFT code (2 atoms): 7 s on 8 vCPUs (AMD EPYC).", "RPBE single points on r²SCAN's structures, in the DFT code (168 atoms): 1,911 s on 16 vCPUs (Intel Xeon).", "RPBE single points on r²SCAN's structures, in the DFT code, 2 runs (168 atoms): 651 to 929 s each on 32 vCPUs (AMD EPYC 9755)."]}